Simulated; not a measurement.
{"series": "Pairs of a vacancy of As with a defect on a site of B in zinc-blende BAs, at the charge 0", "what_changes": "the partner", "about": "These values are gathered from the members' own records, and the series may have further members that aren't given here. A pair of members is compared in the methods that have both. The methods disagree on it if two put it in opposite orders, each by more than any stated margin, and it's otherwise too close to tell if one is within that margin. Signs are counted likewise. A percentage is null where the mean size is within the margin. Agreement between methods doesn't show that they're right.", "quantities": [{"quantity": "the relaxation volume, in Å³", "methods_and_checks": ["Plane-wave PAW DFT, from supercells' stresses, with each method on its own lattice. Against measurements, and as a share of their mean size, HSE06 missed the volumes of 12 dopants in Si, Ge, GaAs and diamond by 20% on average, the pressure shifts of 16 levels in Si, Ge, GaAs and InP by 19%, and the traceless dipoles of 6 defects in Si and diamond by 26%, with every clear sign right. Most of those levels' shifts are largely the band's own. No other host was checked, and so no oxide or nitride."], "members": [{"member": "Be on a site of B", "HSE06": -2.4, "DD-r²SCAN": -2.0, "r²SCAN": -2.0}, {"member": "a vacancy of B", "HSE06": -5.4, "DD-r²SCAN": -3.8, "r²SCAN": -4.0}], "agreement": {"margin": 0.7, "all methods": {"on_each_member's_sign": {"agree": 2, "disagree": 0}, "on_each_pair's_order": {"agree": 1, "disagree": 0}}, "DD-r²SCAN against HSE06": {"on_each_member's_sign": {"agree": 2, "disagree": 0}, "on_each_pair's_order": {"agree": 1, "disagree": 0}, "mean_difference": 1.0, "mean_absolute_difference_as_percent_of_the_mean_size": 25.6, "mean_absolute_difference_in_changes_between_members_as_percent_of_their_mean_size": 40.0}, "r²SCAN against HSE06": {"on_each_member's_sign": {"agree": 2, "disagree": 0}, "on_each_pair's_order": {"agree": 1, "disagree": 0}, "mean_difference": 0.9, "mean_absolute_difference_as_percent_of_the_mean_size": 23.1, "mean_absolute_difference_in_changes_between_members_as_percent_of_their_mean_size": 33.3}}}]}